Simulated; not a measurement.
{"material": "Fm-3m DyH₂(111) on P-4m2 InGaP₂(100) [zincblende (110)]", "family": "metals on semiconductors and insulators", "design": {"substrate": "InGaP2", "film": "DyH2", "fit": 1}, "method": "One abrupt interface between two stoichiometric slabs in vacuum, at 0 K, with the film strained to the substrate. Indices are on the axes of each space group's standard setting. Each crystal was relaxed beforehand in r²SCAN+rVV10 in VASP. The learned potential PET-MAD ranked its faces and endings, and with D3 chose the arrangement, and but for magnetic metals and some other magnets set the film's thinning and inner displacements and each slab's far face, which DFT holds as they are. r²SCAN+rVV10 in our DFT code (PAW, 480 eV, dipole correction) relaxed up to 6 Å on each side of the interface, and the same atoms of each slab alone, for up to three pairs of endings. The values are those of the pair with the highest work of separation less the cost of its two cuts, which is the potential's less what the bare slabs gain in DFT. Band edges are those of the unstrained bulk crystals in HSE06, plus any spin–orbit shift from r²SCAN in VASP, lined up by the atoms' potentials in each slab's middle, and followed to the interface along any field there.", "check_against_measurements": {"summary": "The barriers were compared with published measurements on 249 pairs, whatever face was measured and with a pair's two barriers related by its measured gap, and were 0.45 eV off for electrons and 0.53 for holes (root mean square), with the largest misses on wide gaps. Their differences between two substrates under one metal beat predicting none, though for electrons only narrowly without the gaps of over 5 eV, but those between two metals on one substrate didn't: they were 0.44 eV off against 0.38, though 70% of those measured at 0.2 eV or more had the right sign. The works were compared with those of 62 pairs, mostly from liquid drops on ceramics or glass and then raised by 28% (the median by which the solid metals' calculated surface energies exceed their liquids' measured surface tensions), and were 0.76 J/m² too high on average, most of all on nitrides, SiC and diamond, and their differences were worse than predicting none (1.04 against 0.54 J/m²). The dipole is unchecked. Where two metals' barriers were calculated to differ by 0.65 eV or more, the measured difference was typically a third of that, so a ranking of metals is the calculation's, and may not hold in real contacts. The 25 electron barriers that were calculated at 0.6 eV or less, with 1.5 eV or more for holes, were 0.5 eV too low on average. About a fifth of the library was added after this comparison: most of its magnets, ordered alloys and semimetals, every crystal of over 24 atoms, and those with Pr, Nd or a noble gas. Eleven electron barriers with those metals, seven of them Cr's, were then 0.77 eV off, or 0.43 without Cr on BN, which was 2.2 eV too low. Three more were stopped unfinished.", "properties": {"electron barrier": {"bar": "missed, with an error in a change of substrate of 0.63 eV, against a bar of 0.40 and 1.31 for predicting no change", "least_change_taken_as_resolved": "0.65 eV"}, "hole barrier": {"bar": "missed, with an error in a change of substrate of 0.80 eV, against a bar of 0.40 and 1.71 for predicting no change", "least_change_taken_as_resolved": "0.8 eV"}}, "failed": {"a barrier's change between two metals on one substrate": "an error of 0.44 eV, against a bar of 0.40 and 0.38 for predicting no change", "work of separation": "an error in a change of 1.04 J/m², against a bar of 0.45 and 0.54 for predicting no change"}}, "known_limit": "Against measurements of liquid metals on crystals with a gap, this method's works of separation did worse than predicting no change. They are those of ideal, clean faces, and can be many times the measured ones, above all on diamond, SiC and nitrides. Where our DFT code holds a lanthanide's 4f shell in the core, it uses pslibrary's PAW files with an added f projector. That projector was set by agreement with VASP, so a repeat in VASP isn't wholly independent.", "warnings": ["Under this face, InGaP₂'s ordered cell has planes with unlike shares of In and Ga, where a random alloy's are alike. So its bare levels and the values belong to this ordering and ending, and needn't be the alloy's.", "The 4f electrons of Dy are held in the core, as for a trivalent atom, by pslibrary's PAW files with an added f projector that was set by agreement with VASP.", "InGaP₂ is a small ordered cell, which stands for a crystal whose mixed atoms are usually disordered. Its gap and band edges may differ from a random one's by a few tenths of an eV.", "Nothing tests how far the two crystals would react in time, or whether this interface could be grown. Other faces, endings or oxygen contents can give very different values."], "caution": "Some of these results are doubtful; see the notes after them.", "substrate": {"formula": "InGaP2", "space_group": "P-4m2", "lattice_lengths_A": [3.985, 3.985, 5.709], "face": "(100)", "cells_in_the_ending": 1, "outer_planes_before_relaxing": "GaP, InP at 2.0 Å", "on_the_relaxed_bare_face": "each element's outermost atom lies at a depth of 0.0 Å for P, 0.7 Å for Ga and 2.1 Å for In", "hse06_gap_eV": 1.78, "r2scan_rvv10_gap_without_spin_orbit_coupling_eV": 1.39, "spin_orbit_coupling_included": true, "bare_ionisation_energy_eV": 5.76, "bare_electron_affinity_eV": 3.98}, "film": {"formula": "DyH2", "space_group": "Fm-3m", "lattice_lengths_A": [5.168, 5.168, 5.168], "face": "(111)", "cells_in_the_ending": 1, "outer_planes_before_relaxing": "H, Dy at 0.7 Å, H at 1.5 Å, H at 3.0 Å", "on_the_relaxed_bare_face": "each element's outermost atom lies at a depth of 0.0 Å for H and 1.0 Å for Dy", "note": "The lattice lengths are the unstrained crystal's, and the bare levels the strained film's.", "bare_work_function_eV": 3.02}, "fit": "10 cells of DyH₂(111) on 5 of InGaP₂(100), with [21-3] along [02-1], in 113.7 Å² and 240 atoms; the film is strained by +3.2% and −4.7% in the plane and +0.4% along its normal", "values": {"electron_barrier_eV": 0.69, "hole_barrier_eV": 1.09, "work_of_separation_J_per_m2": 1.36, "shortest_distance_across_A": 1.87, "interface_dipole_eV": -1.65}, "standard_errors": {"work_of_separation_J_per_m2": 0.03, "electron_barrier_eV": 0.06, "hole_barrier_eV": 0.06, "interface_dipole_eV": 0.11, "shortest_distance_across_A": 0.17}, "definitions": {"electron_barrier_eV": "The substrate's conduction edge less the Fermi level.", "hole_barrier_eV": "The Fermi level less the substrate's valence edge.", "work_of_separation_J_per_m2": "The energy to part the interface into two relaxed slabs, with the film still strained.", "shortest_distance_across_A": "The shortest distance between an atom of the substrate and one of the film.", "interface_dipole_eV": "How far joining raises the film's levels against the substrate's, from where a common vacuum level puts them.", "standard_errors": "Rough allowances for tied endings, a field in a slab, charge in r²SCAN's bands or a semimetal's gap on the k-mesh. They aren't statistical, and leave out the method's own error."}, "search": ["the learned potential PET-MAD, with D3's dispersion, relaxed 32 placings of 2 pairs of endings, and has a work of separation of 1.45 J/m² for this one", "InGaP₂ ends, before relaxing and in one cell of its face, in GaP, InP at 2.0 Å", "DyH₂ ends, before relaxing and in one cell of its face, in H, Dy at 0.7 Å, H at 1.5 Å, H at 3.0 Å", "InGaP₂'s indices are on its ordered cell's axes, and its (100) is the (110) face of its parent zincblende", "the potential has no spin, and was given Y in place of Dy"], "other_endings": ["in the same DFT with InGaP₂ ending in InP, GaP at 2.0 Å, which ranks 0.07 J/m² behind: electron barrier 0.81 eV, hole barrier 0.97 eV, dipole −1.43 eV and work of separation 1.29 J/m², with a bare ionisation energy of 5.42 eV for InGaP₂ and H–In nearest across (its joined cell's furthest atom, of H, moved 1.70 Å; less sure, for a rearranged joined cell)", "another pair of endings ties with the first, in this ranking or in the potential's alone, so its values could have come first"], "bonding": "shortest distance across 1.87 Å (H–Ga, the film's atom first); contacts within 1.17 times their covalent radii and 0.7 Å of both atoms' shortest: Dy–P 10.5 per nm² at 2.70–3.16 Å, Dy–Ga 8.8 per nm² at 2.84–3.51 Å", "structure": {"cell_A": [[-7.969, 5.709, 0.0], [-3.985, -11.418, 0.0], [0.0, 0.0, 48.0]], "symbols": "In P Ga P In P Ga P In P Ga P In P Ga P In P Ga P In P Ga P In P Ga P In P Ga P In P Ga P In P Ga P In P Ga P In P Ga P In P Ga P In P Ga P In P Ga P In P Ga P In P Ga P In P Ga P In P Ga P In P Ga P In P Ga P In P Ga P In P Ga P In P Ga P In P Ga P In P Ga P In P Ga P In P Ga P In P Ga P In P Ga P H Dy H H Dy H H Dy H H Dy H H Dy H H Dy H H Dy H H Dy H H Dy H H Dy H H Dy H H Dy H H Dy H H Dy H H Dy H H Dy H H Dy H H Dy H H Dy H H Dy H H Dy H H Dy H H Dy H H Dy H H Dy H H Dy H H Dy H H Dy H H Dy H H Dy H H Dy H H Dy H H Dy H H Dy H H Dy H H Dy H H Dy H H Dy H H Dy H H Dy H", "substrate_atoms": 120, "positions_from_the_learned_potential_A": [[-7.98, -6.11, 7.33], [-5.98, -1.76, 6.76], [-5.98, -2.86, 8.87], [-7.97, -4.18, 8.9], [-7.97, -5.72, 10.94], [-5.98, -1.58, 10.9], [-5.98, -2.85, 12.9], [-7.97, -4.16, 12.9], [-7.97, -5.71, 14.9], [-5.98, -1.55, 14.9], [-5.98, -2.85, 16.89], [-7.97, -4.16, 16.89], [-7.97, -5.71, 18.88], [-5.98, -1.55, 18.88], [-5.98, -2.85, 20.87], [-7.97, -4.16, 20.87], [-7.97, -5.71, 22.87], [-5.98, -1.55, 22.87], [-5.98, -2.81, 24.87], [-7.95, -4.15, 24.86], [-7.93, -5.96, 26.62], [-6.03, -1.44, 26.87], [-6.26, -3.12, 28.49], [-8.07, -4.59, 28.66], [-7.98, -0.4, 7.33], [-5.98, 3.95, 6.76], [-5.98, 2.84, 8.87], [-7.97, 1.53, 8.9], [-7.97, -0.01, 10.94], [-5.98, 4.13, 10.9], [-5.98, 2.85, 12.9], [-7.97, 1.55, 12.9], [-7.97, -0.0, 14.9], [-5.98, 4.16, 14.9], [-5.98, 2.85, 16.89], [-7.97, 1.55, 16.89], [-7.97, -0.0, 18.88], [-5.98, 4.16, 18.88], [-5.98, 2.85, 20.87], [-7.97, 1.55, 20.87], [-7.97, -0.0, 22.87], [-5.98, 4.16, 22.87], [-6.02, 2.78, 24.78], [-8.02, 1.51, 24.92], [-8.06, 0.1, 27.04], [-6.02, 4.06, 26.73], [-5.89, 3.15, 28.87], [-7.97, 1.46, 29.21], [-3.99, -6.11, 7.33], [-2.0, -1.76, 6.76], [-1.99, -2.86, 8.87], [-3.98, -4.18, 8.9], [-3.98, -5.72, 10.94], [-1.99, -1.58, 10.9], [-1.99, -2.85, 12.9], [-3.98, -4.16, 12.9], [-3.98, -5.71, 14.9], [-1.99, -1.55, 14.9], [-1.99, -2.85, 16.89], [-3.98, -4.16, 16.89], [-3.98, -5.71, 18.88], [-1.99, -1.55, 18.88], [-1.99, -2.85, 20.87], [-3.98, -4.16, 20.87], [-3.98, -5.71, 22.87], [-1.99, -1.55, 22.87], [-2.02, -2.87, 24.81], [-4.0, -4.15, 24.89], [-3.97, -5.68, 26.91], [-2.04, -1.46, 26.73], [-2.36, -2.36, 28.82], [-4.11, -4.02, 28.92], [-3.99, -0.4, 7.33], [-5.98, -7.47, 6.76], [-5.98, -8.57, 8.87], [-3.98, 1.53, 8.9], [-3.98, -0.01, 10.94], [-5.98, -7.28, 10.9], [-5.98, -8.56, 12.9], [-3.98, 1.55, 12.9], [-3.98, -0.0, 14.9], [-5.98, -7.26, 14.9], [-5.98, -8.56, 16.89], [-3.98, 1.55, 16.89], [-3.98, -0.0, 18.88], [-5.98, -7.26, 18.88], [-5.98, -8.56, 20.87], [-3.98, 1.55, 20.87], [-3.98, -0.0, 22.87], [-5.98, -7.26, 22.87], [-5.93, -8.62, 24.79], [-3.99, 1.54, 24.88], [-3.99, 0.16, 27.0], [-5.85, -7.35, 26.75], [-5.6, -8.36, 28.86], [-3.83, 1.76, 29.02], [-7.98, 5.31, 7.33], [-9.97, -1.76, 6.76], [-9.96, -2.86, 8.87], [-3.98, -9.88, 8.9], [-7.97, 5.7, 10.94], [-9.96, -1.58, 10.9], [-9.96, -2.85, 12.9], [-3.98, -9.87, 12.9], [0.0, 0.0, 14.9], [-9.96, -1.55, 14.9], [-9.96, -2.85, 16.89], [-3.98, -9.87, 16.89], [0.0, 0.0, 18.88], [-9.96, -1.55, 18.88], [-9.96, -2.85, 20.87], [-3.98, -9.87, 20.87], [0.0, 0.0, 22.87], [-9.96, -1.55, 22.87], [-9.94, -2.82, 24.88], [-3.93, -9.88, 24.86], [-11.93, -5.73, 26.84], [-9.96, -1.58, 26.94], [-9.79, -2.98, 28.87], [-3.9, -10.16, 29.0], [-5.87, -4.0, 41.24], [-5.19, -2.06, 40.29], [-3.69, -3.54, 39.59], [-5.17, -2.04, 38.1], [-3.68, -3.52, 37.31], [-5.77, -3.86, 36.55], [-3.66, -3.49, 35.05], [-5.77, -3.82, 34.34], [-5.01, -1.9, 33.46], [-5.83, -3.76, 32.1], [-4.87, -2.01, 31.2], [-3.54, -3.46, 32.02], [-2.29, -5.14, 41.24], [-1.6, -3.21, 40.29], [-8.08, 1.02, 39.59], [-1.58, -3.18, 38.1], [-8.06, 1.04, 37.31], [-2.18, -5.01, 36.55], [-8.03, 1.06, 35.04], [-2.17, -5.0, 34.34], [-1.47, -3.05, 33.6], [-2.16, -5.09, 32.07], [-1.4, -3.08, 31.4], [-7.9, 1.1, 32.22], [-5.08, -7.42, 41.24], [-4.39, -5.49, 40.29], [-2.9, -6.97, 39.59], [-4.37, -5.46, 38.1], [-2.88, -6.95, 37.31], [-4.97, -7.29, 36.55], [-2.87, -6.93, 35.07], [-4.97, -7.26, 34.34], [-4.28, -5.32, 33.56], [-5.02, -7.23, 32.14], [-4.32, -5.38, 31.33], [-2.82, -6.75, 30.69], [-3.88, 1.71, 41.24], [-7.18, -7.77, 40.29], [-5.68, -9.25, 39.59], [-7.16, -7.75, 38.1], [-5.67, -9.23, 37.31], [-3.78, 1.85, 36.55], [-5.65, -9.22, 35.05], [-3.74, 1.85, 34.32], [-7.05, -7.62, 33.47], [-3.74, 1.8, 32.09], [-7.16, -7.61, 31.21], [-5.66, -9.11, 31.45], [-6.67, -0.57, 41.24], [-5.98, 1.36, 40.29], [-4.49, -0.12, 39.59], [-5.97, 1.39, 38.1], [-4.47, -0.1, 37.31], [-6.57, -0.44, 36.55], [-4.47, -0.08, 35.05], [-6.55, -0.43, 34.26], [-5.81, 1.51, 33.5], [-6.48, -0.59, 31.94], [-5.82, 1.52, 31.26], [-4.37, -0.04, 31.08], [-9.46, -2.85, 41.24], [-8.77, -0.92, 40.29], [-7.28, -2.4, 39.59], [-8.76, -0.9, 38.1], [-7.26, -2.38, 37.31], [-9.35, -2.72, 36.55], [-7.25, -2.34, 35.06], [-9.34, -2.68, 34.32], [-8.65, -0.77, 33.48], [-9.31, -2.53, 32.11], [-8.66, -0.7, 31.16], [-6.81, -2.27, 30.14], [-4.28, -10.85, 41.24], [-3.59, -8.91, 40.29], [-10.07, -4.69, 39.59], [-3.58, -8.89, 38.1], [-10.05, -4.66, 37.31], [-4.17, -10.71, 36.55], [-10.03, -4.64, 35.05], [-4.17, -10.71, 34.33], [-3.48, -8.76, 33.54], [-4.19, -10.73, 32.09], [-3.54, -8.69, 31.28], [-9.97, -4.43, 31.51], [-3.08, -1.71, 41.24], [-2.4, 0.22, 40.29], [-0.9, -1.26, 39.59], [-2.38, 0.24, 38.1], [-0.89, -1.24, 37.31], [-2.98, -1.58, 36.55], [-0.86, -1.23, 35.06], [-2.95, -1.54, 34.33], [-2.26, 0.39, 33.47], [-2.82, -1.48, 32.08], [-2.25, 0.35, 31.01], [-0.72, -1.17, 30.79], [-8.66, -6.28, 41.24], [-7.97, -4.35, 40.29], [-6.48, -5.83, 39.59], [-7.96, -4.32, 38.1], [-6.47, -5.81, 37.31], [-8.56, -6.15, 36.55], [-6.46, -5.78, 35.06], [-8.54, -6.13, 34.31], [-7.87, -4.18, 33.55], [-8.49, -6.0, 32.05], [-7.88, -4.06, 31.28], [-6.41, -5.64, 30.95], [-7.47, 2.86, 41.24], [-6.78, 4.79, 40.29], [-5.29, 3.31, 39.59], [-6.76, 4.81, 38.1], [-5.27, 3.33, 37.31], [-7.36, 2.99, 36.55], [-5.25, 3.34, 35.04], [-7.33, 3.01, 34.32], [-10.63, -6.44, 33.47], [-7.36, 3.15, 32.09], [-10.65, -6.38, 31.19], [-5.22, 3.48, 31.91]], "relaxed_positions_A": [[-7.98, -6.11, 7.33], [-5.98, -1.76, 6.76], [-5.98, -2.86, 8.87], [-7.97, -4.18, 8.9], [-7.97, -5.72, 10.94], [-5.98, -1.58, 10.9], [-5.98, -2.85, 12.9], [-7.97, -4.16, 12.9], [-7.97, -5.71, 14.9], [-5.98, -1.55, 14.9], [-5.98, -2.85, 16.89], [-7.97, -4.16, 16.89], [-7.97, -5.71, 18.88], [-5.98, -1.55, 18.88], [-5.98, -2.85, 20.87], [-7.97, -4.16, 20.87], [-7.97, -5.71, 22.87], [-5.98, -1.55, 22.87], [-5.97, -2.8, 24.89], [-7.95, -4.14, 24.86], [-7.93, -5.95, 26.63], [-6.02, -1.43, 26.9], [-6.28, -3.1, 28.53], [-8.08, -4.58, 28.68], [-7.98, -0.4, 7.33], [-5.98, 3.95, 6.76], [-5.98, 2.84, 8.87], [-7.97, 1.53, 8.9], [-7.97, -0.01, 10.94], [-5.98, 4.13, 10.9], [-5.98, 2.85, 12.9], [-7.97, 1.55, 12.9], [-7.97, 0.0, 14.9], [-5.98, 4.16, 14.9], [-5.98, 2.85, 16.89], [-7.97, 1.55, 16.89], [-7.97, 0.0, 18.88], [-5.98, 4.16, 18.88], [-5.98, 2.85, 20.87], [-7.97, 1.55, 20.87], [-7.97, 0.0, 22.87], [-5.98, 4.16, 22.87], [-6.02, 2.77, 24.79], [-8.03, 1.5, 24.93], [-8.06, 0.1, 27.07], [-6.03, 4.08, 26.71], [-5.91, 3.23, 28.89], [-8.0, 1.42, 29.27], [-3.99, -6.11, 7.33], [-2.0, -1.76, 6.76], [-1.99, -2.86, 8.87], [-3.98, -4.18, 8.9], [-3.98, -5.72, 10.94], [-1.99, -1.58, 10.9], [-1.99, -2.85, 12.9], [-3.98, -4.16, 12.9], [-3.98, -5.71, 14.9], [-1.99, -1.55, 14.9], [-1.99, -2.85, 16.89], [-3.98, -4.16, 16.89], [-3.98, -5.71, 18.88], [-1.99, -1.55, 18.88], [-1.99, -2.85, 20.87], [-3.98, -4.16, 20.87], [-3.98, -5.71, 22.87], [-1.99, -1.55, 22.87], [-2.02, -2.85, 24.83], [-4.0, -4.15, 24.9], [-3.96, -5.65, 26.95], [-2.04, -1.45, 26.73], [-2.36, -2.34, 28.83], [-4.13, -3.99, 28.98], [-3.99, -0.4, 7.33], [-5.98, -7.47, 6.76], [-5.98, -8.57, 8.87], [-3.98, 1.53, 8.9], [-3.98, -0.01, 10.94], [-5.98, -7.28, 10.9], [-5.98, -8.56, 12.9], [-3.98, 1.55, 12.9], [-3.98, 0.0, 14.9], [-5.98, -7.26, 14.9], [-5.98, -8.56, 16.89], [-3.98, 1.55, 16.89], [-3.98, 0.0, 18.88], [-5.98, -7.26, 18.88], [-5.98, -8.56, 20.87], [-3.98, 1.55, 20.87], [-3.98, 0.0, 22.87], [-5.98, -7.26, 22.87], [-5.93, -8.61, 24.8], [-3.99, 1.53, 24.9], [-3.98, 0.18, 27.06], [-5.84, -7.32, 26.74], [-5.54, -8.28, 28.89], [-3.81, 1.86, 29.05], [-7.98, 5.31, 7.33], [-9.97, -1.76, 6.76], [-9.96, -2.86, 8.87], [-3.98, -9.88, 8.9], [-7.97, 5.7, 10.94], [-9.96, -1.58, 10.9], [-9.96, -2.85, 12.9], [-3.98, -9.87, 12.9], [0.0, 0.0, 14.9], [-9.96, -1.55, 14.9], [-9.96, -2.85, 16.89], [-3.98, -9.87, 16.89], [0.0, 0.0, 18.88], [-9.96, -1.55, 18.88], [-9.96, -2.85, 20.87], [-3.98, -9.87, 20.87], [0.0, 0.0, 22.87], [-9.96, -1.55, 22.87], [-9.95, -2.81, 24.89], [-3.94, -9.88, 24.86], [-11.93, -5.7, 26.86], [-9.97, -1.57, 26.94], [-9.79, -2.97, 28.9], [-3.93, -10.17, 29.04], [-5.88, -4.02, 41.19], [-5.19, -2.09, 40.24], [-3.7, -3.57, 39.55], [-5.18, -2.07, 38.05], [-3.68, -3.55, 37.26], [-5.78, -3.89, 36.5], [-3.66, -3.5, 35.02], [-5.79, -3.84, 34.32], [-5.01, -1.9, 33.44], [-5.8, -3.84, 32.08], [-4.88, -2.02, 31.24], [-3.54, -3.47, 32.07], [-2.29, -5.17, 41.19], [-1.61, -3.24, 40.24], [-8.08, 0.99, 39.55], [-1.59, -3.21, 38.05], [-8.07, 1.02, 37.26], [-2.19, -5.04, 36.5], [-8.04, 1.03, 35.04], [-2.18, -5.03, 34.33], [-1.47, -3.04, 33.59], [-2.14, -5.07, 32.03], [-1.4, -3.06, 31.41], [-7.88, 1.08, 32.42], [-5.08, -7.45, 41.19], [-4.4, -5.52, 40.24], [-2.9, -7.0, 39.55], [-4.38, -5.49, 38.05], [-2.89, -6.98, 37.26], [-4.98, -7.32, 36.5], [-2.88, -6.95, 35.05], [-4.96, -7.26, 34.34], [-4.28, -5.32, 33.55], [-5.04, -7.25, 32.13], [-4.33, -5.41, 31.36], [-2.8, -6.74, 30.71], [-3.89, 1.68, 41.19], [-7.19, -7.8, 40.24], [-5.69, -9.28, 39.55], [-7.17, -7.78, 38.05], [-5.68, -9.26, 37.26], [-3.78, 1.82, 36.5], [-5.64, -9.23, 35.01], [-3.74, 1.81, 34.31], [-7.06, -7.65, 33.47], [-3.76, 1.75, 32.09], [-7.14, -7.62, 31.23], [-5.65, -9.13, 31.52], [-6.68, -0.6, 41.19], [-5.99, 1.33, 40.24], [-4.5, -0.15, 39.55], [-5.97, 1.36, 38.05], [-4.48, -0.13, 37.26], [-6.57, -0.47, 36.5], [-4.49, -0.12, 35.0], [-6.57, -0.46, 34.22], [-5.8, 1.5, 33.46], [-6.43, -0.55, 31.91], [-5.8, 1.52, 31.25], [-4.36, -0.07, 30.88], [-9.47, -2.88, 41.19], [-8.78, -0.95, 40.24], [-7.29, -2.43, 39.55], [-8.76, -0.93, 38.05], [-7.27, -2.41, 37.26], [-9.36, -2.75, 36.5], [-7.26, -2.36, 35.04], [-9.34, -2.68, 34.3], [-8.67, -0.78, 33.46], [-9.37, -2.57, 32.11], [-8.68, -0.73, 31.23], [-6.8, -2.27, 30.12], [-4.29, -10.88, 41.19], [-3.6, -8.94, 40.24], [-10.08, -4.72, 39.55], [-3.58, -8.92, 38.05], [-10.06, -4.69, 37.26], [-4.18, -10.74, 36.5], [-10.03, -4.66, 35.01], [-4.16, -10.74, 34.31], [-3.49, -8.78, 33.53], [-4.16, -10.71, 32.1], [-3.51, -8.68, 31.3], [-9.94, -4.44, 31.32], [-3.09, -1.74, 41.19], [-2.4, 0.19, 40.24], [-0.91, -1.29, 39.55], [-2.39, 0.21, 38.05], [-0.9, -1.27, 37.26], [-2.99, -1.61, 36.5], [-0.86, -1.27, 35.02], [-2.94, -1.54, 34.32], [-2.25, 0.38, 33.39], [-2.84, -1.48, 32.05], [-2.24, 0.35, 31.01], [-0.72, -1.15, 30.84], [-8.67, -6.31, 41.19], [-7.98, -4.38, 40.24], [-6.49, -5.86, 39.55], [-7.97, -4.35, 38.05], [-6.47, -5.84, 37.26], [-8.57, -6.18, 36.5], [-6.47, -5.79, 35.03], [-8.53, -6.15, 34.32], [-7.88, -4.19, 33.55], [-8.47, -6.01, 32.03], [-7.86, -4.06, 31.32], [-6.4, -5.65, 30.87], [-7.47, 2.83, 41.19], [-6.79, 4.76, 40.24], [-5.29, 3.28, 39.55], [-6.77, 4.78, 38.05], [-5.28, 3.3, 37.26], [-7.37, 2.96, 36.5], [-5.25, 3.3, 35.01], [-7.34, 2.97, 34.3], [-10.61, -6.47, 33.45], [-7.35, 3.11, 32.05], [-10.65, -6.38, 31.21], [-5.22, 3.47, 31.85]], "largest_force_eV_per_A": 0.032}, "notes_on_the_results": {"warnings": ["The joined cell has rearranged, moving an atom of H in DyH₂ by 1.9 Å, and another search could end elsewhere."]}, "run_times": ["structure search with the learned potential PET-MAD and D3 (240 atoms): 600 s on 16 vCPUs (AMD EPYC).", "r²SCAN+rVV10 potentials and edges of a bulk crystal in our DFT code (4 atoms): 5 s on 16 vCPUs (AMD EPYC).", "HSE06 band edges of a bulk crystal in our DFT code (4 atoms): 8 s on 16 vCPUs (AMD EPYC).", "r²SCAN+rVV10 relaxation of a slab in our DFT code, 5 runs (120 to 240 atoms): 115 to 604 s each on 16 vCPUs (AMD EPYC, Intel Xeon).", "r²SCAN+rVV10 single point of a slab in our DFT code, 2 runs (240 atoms): 247 to 383 s each on 60 vCPUs (AMD EPYC, Intel Xeon).", "r²SCAN+rVV10 single point of a slab in our DFT code, 3 runs (120 atoms): 127 to 230 s each on 16 vCPUs (AMD EPYC)."]}